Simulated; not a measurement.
{"title": "Ordered monolayers of R–SH (R = octadecyl) on bare monoclinic ZrO₂(-111)", "method": "Plane-wave PAW DFT in VASP 6.6.1, at 0 K with no vibrations. rev-vdW-DF2 relaxed the structures, and r²SCAN+rVV10, optB88-vdW and BEEF-vdW are single points on those. The three vdW-DFs use VASP's recommended PAW datasets at 500 eV, and r²SCAN+rVV10 harder ones at 600 eV. The single points have real-space projectors, a dipole correction and on a metal a finer mesh of k-points than the relaxations. Smearing is Gaussian, of 0.15 eV on a metal and otherwise 0.03, and energies are extrapolated to none. At each density, rigid molecules with extended chains were packed from random starts, the learned potential PET-MAD-S with D3 relaxed and varied the best of those, and DFT relaxed the lowest few. The free molecule is the lowest of up to four conformers, with its chain extended. A second search on the potential began from the lowest arrangements of the heads and their protons that it had found with ethyl tails.", "known_errors": "This kind of calculation missed our marks against measured monolayers, each of which was compared at its measured density, or else at the one with the lowest energy per molecule. For 33 layers the change of work function was off by 0.5 to 0.6 eV (69 to 87%, by the functional), mostly too negative, which is about as poor as guessing one value. Only 8 of those were measured from a clean face, and there rev-vdW-DF2 was off by 0.4 eV (56%). The tilts of 22 were off by 23° (109%), mostly too large. The thicknesses of 13 were off by 18%, and the densities of 18 by 19%, both mostly too small. The energies are unchecked. A second, harder search of 55 random layers found a packing over 0.1 eV lower for 3 of them, by up to 0.3 eV (16%). It moved their changes of work function, which depend strongly on the packing, by about 0.14 eV (12%) on average, and by up to 1.6 eV. Finer k-points moved 16 layers' energies by at most 0.02 eV (0.3% on average). The layer is a perfect crystal with at most three molecules in its cell, on a flat face. So small a cell can space the heads unevenly, which overstates a layer's crowding. A real layer has disordered chains, domains and pinholes, and may rebuild the face, as thiolates do on Cu, Ag and Au by binding adatoms. The search started from the stated form of the head, with acidic protons free to move, so another form may be lower. No barrier to forming the layer, or to its falling apart, was calculated. The energies leave out the entropy that a gas loses on binding, and any solvent, so they don't by themselves say which density forms. ", "face": {"name": "bare monoclinic ZrO₂(-111)", "made": "The slab was cut from the bulk crystal, with 3 trilayers, of which the lowest is held. Its back is bare and relaxed. It keeps the lattice constants of r²SCAN+rVV10, and was relaxed again in each layer's own cell."}, "molecule": {"formula": "C₁₈H₃₈S", "smiles": "SCCCCCCCCCCCCCCCCCC", "R": "octadecyl"}, "equation": "R–SH → RS* + H*", "notation": "* marks what is on the face, and a negative energy is downhill from the clean face and the gas. The H* is on one of the face's anions. A tilt is from the face's normal, and the thickness runs from the clean face's highest atom to each molecule's highest, both other than H, and is averaged over the cell's molecules. The change of work function is that of the vacuum level over the face, against that under the slab. It leaves out band bending.", "layers": [{"molecules_per_nm²": 4.51, "area_per_molecule_Å²": 22.2, "molecules_in_the_cell": 2, "k_points": "3×3", "energy_of_the_equation_per_molecule_eV": {"rev-vdW-DF2": -2.53, "r²SCAN+rVV10": -2.71, "optB88-vdW": -3.22, "BEEF-vdW": -1.59}, "energy_per_area_in_rev-vdW-DF2_eV_per_nm²": -11.4, "change_of_work_function_eV": {"rev-vdW-DF2": -0.54, "r²SCAN+rVV10": -0.49, "optB88-vdW": -0.54, "BEEF-vdW": -0.48}, "tilt_of_each_tail_degrees": [41, 42], "thickness_Å": 18.9, "gauche_bonds_within_the_cell's_tails": 0, "each_molecule's_bonds_to_the_face_Å": ["S–Zr 2.96", "S–Zr 2.60"], "packings_relaxed_with_the_potential": 476, "DFT's_other_packings_above_it_eV_per_molecule": [0.18], "notes_on_the_results": {"doubts": ["Protons moved as it relaxed. In each cell the molecules have given 1 to the face, where by the equation they give 2. The values are of the relaxed structure."]}}, {"molecules_per_nm²": 2.25, "area_per_molecule_Å²": 44.3, "molecules_in_the_cell": 1, "k_points": "3×3", "energy_of_the_equation_per_molecule_eV": {"rev-vdW-DF2": -2.87, "r²SCAN+rVV10": -3.08, "optB88-vdW": -3.49, "BEEF-vdW": -2.23}, "energy_per_area_in_rev-vdW-DF2_eV_per_nm²": -6.5, "change_of_work_function_eV": {"rev-vdW-DF2": -0.71, "r²SCAN+rVV10": -0.68, "optB88-vdW": -0.7, "BEEF-vdW": -0.64}, "tilt_of_each_tail_degrees": [66], "thickness_Å": 10.5, "gauche_bonds_within_the_cell's_tails": 0, "each_molecule's_bonds_to_the_face_Å": ["S–Zr 2.68, S–Zr 2.82"], "packings_relaxed_with_the_potential": 224, "DFT's_other_packings_above_it_eV_per_molecule": [0.05, 0.09]}], "between_the_densities": {"molecules_per_nm²_with_the_lowest_energy_per_molecule": {"rev-vdW-DF2": 2.25, "r²SCAN+rVV10": 2.25, "optB88-vdW": 2.25, "BEEF-vdW": 2.25}, "one_density_is_within_0.05_eV_of_the_lowest_in_every_method": true, "energy_of_each_added_molecule_eV": {"from 2.25 to 4.51 per nm²": {"rev-vdW-DF2": -2.2, "r²SCAN+rVV10": -2.3, "optB88-vdW": -3.0, "BEEF-vdW": -1.0}}, "note": "An added molecule's energy is a small difference between two layers, which magnifies their errors several times."}, "structure_of_one_layer": {"molecules_per_nm²": 4.51, "cell_Å": [[6.32, 3.705, 0.0], [-5.65, 3.705, 0.0], [0.0, 0.0, 54.0]], "atoms_Å": ["O -3.97 3.23 1.00 held", "O 5.03 4.15 1.45 held", "O -1.21 4.24 1.54 held", "Zr -2.44 2.35 1.90 held", "O 2.58 4.36 1.93 held", "Zr 3.83 2.60 2.15 held", "Zr 0.66 3.83 2.43 held", "O 1.80 2.03 2.14 held", "Zr 0.59 0.35 2.43 held", "O 0.23 5.85 2.95 held", "O -0.56 2.26 3.15 held", "O -3.38 3.10 3.50 held", "O 3.76 2.94 4.15", "O 1.04 3.90 4.52", "O 0.25 0.31 4.74", "Zr -0.10 5.77 5.06", "O -1.39 4.17 5.29", "Zr -0.27 2.30 5.34", "Zr -3.37 3.56 5.52", "O -2.24 1.72 5.57", "Zr 2.79 3.86 5.78", "O 1.80 1.86 6.11", "O 1.65 5.69 6.30", "O 4.58 3.00 6.65", "O -0.26 2.67 7.40", "O -3.04 3.61 7.72", "O 2.45 3.73 7.89", "Zr 1.48 1.75 8.28", "O 0.27 0.13 8.74", "Zr 2.06 5.70 8.55", "Zr 4.54 3.28 8.63", "O 0.04 5.14 8.70", "Zr -1.27 3.57 8.99", "O -2.22 1.58 9.20", "O -2.37 5.47 9.36", "O 0.47 2.66 9.95", "S -1.78 3.74 11.91", "C -2.99 5.04 12.38", "C -3.16 5.20 13.90", "C -4.03 6.41 14.29", "C -4.17 6.59 15.81", "C -4.97 7.84 16.22", "C -5.10 8.02 17.73", "C -5.87 9.28 18.15", "C -6.00 9.46 19.66", "C -6.76 10.73 20.07", "C -6.90 10.91 21.59", "C -7.66 12.18 21.99", "C -7.78 12.36 23.51", "C -8.55 13.62 23.92", "C -8.67 13.82 25.44", "C -9.43 15.09 25.82", "C -9.57 15.31 27.33", "C -10.33 16.60 27.67", "C -10.48 16.85 29.17", "H -2.63 5.98 11.92", "H -3.95 4.81 11.89", "H -2.16 5.32 14.36", "H -3.58 4.27 14.33", "H -5.04 6.30 13.84", "H -3.61 7.32 13.83", "H -3.16 6.65 16.26", "H -4.64 5.70 16.25", "H -4.48 8.74 15.79", "H -5.98 7.80 15.76", "H -5.60 7.13 18.17", "H -4.09 8.04 18.19", "H -6.88 9.26 17.69", "H -5.36 10.17 17.72", "H -6.51 8.58 20.10", "H -4.99 9.48 20.12", "H -7.77 10.71 19.62", "H -6.26 11.62 19.64", "H -7.40 10.03 22.02", "H -5.89 10.94 22.04", "H -7.16 13.06 21.56", "H -8.67 12.15 21.55", "H -8.27 11.47 23.95", "H -6.77 12.39 23.96", "H -9.56 13.59 23.48", "H -8.05 14.51 23.48", "H -7.66 13.85 25.88", "H -9.17 12.94 25.88", "H -8.93 15.96 25.37", "H -10.44 15.06 25.36", "H -10.08 14.45 27.78", "H -8.56 15.34 27.79", "H -11.33 16.56 27.20", "H -9.82 17.46 27.20", "H -11.03 17.78 29.37", "H -9.50 16.93 29.66", "H -11.03 16.03 29.66", "S 1.92 5.30 11.12", "C 0.48 6.31 11.62", "C 0.35 6.43 13.13", "C -0.52 7.61 13.51", "C -0.63 7.80 15.02", "C -1.43 9.04 15.39", "C -1.55 9.23 16.90", "C -2.32 10.49 17.28", "C -2.45 10.67 18.78", "C -3.21 11.93 19.17", "C -3.34 12.11 20.68", "C -4.10 13.37 21.08", "C -4.23 13.56 22.59", "C -4.99 14.82 22.98", "C -5.11 15.01 24.49", "C -5.87 16.27 24.88", "C -6.00 16.47 26.39", "C -6.76 17.75 26.75", "C -6.89 17.97 28.26", "H 0.61 7.31 11.18", "H -0.44 5.87 11.19", "H 1.36 6.56 13.57", "H -0.04 5.48 13.55", "H -1.53 7.51 13.07", "H -0.09 8.53 13.06", "H 0.38 7.87 15.46", "H -1.10 6.90 15.47", "H -0.96 9.93 14.93", "H -2.44 8.98 14.94", "H -2.05 8.35 17.34", "H -0.54 9.27 17.35", "H -3.32 10.47 16.81", "H -1.81 11.38 16.84", "H -2.96 9.79 19.22", "H -1.45 10.69 19.24", "H -4.22 11.91 18.72", "H -2.71 12.82 18.74", "H -3.85 11.23 21.12", "H -2.33 12.13 21.14", "H -3.60 14.26 20.64", "H -5.11 13.35 20.63", "H -4.72 12.67 23.03", "H -3.21 13.58 23.03", "H -6.00 14.79 22.53", "H -4.49 15.70 22.54", "H -4.10 15.03 24.94", "H -5.61 14.12 24.93", "H -5.37 17.15 24.43", "H -6.88 16.24 24.43", "H -6.51 15.60 26.84", "H -4.99 16.50 26.85", "H -7.76 17.72 26.29", "H -6.25 18.62 26.29", "H -7.44 18.90 28.49", "H -5.90 18.04 28.73", "H -7.43 17.14 28.73", "H -2.72 2.71 11.79", "H 0.97 3.33 10.49"]}, "run_times": ["rev-vdW-DF2 relaxation of a molecule in VASP, with the learned potential PET-MAD-S choosing the steps, 2 runs (57 atoms): 484 to 577 s each on 32 vCPUs (AMD EPYC).", "single points of a molecule in VASP, in rev-vdW-DF2, optB88-vdW, BEEF-vdW (57 atoms): 556 s on 32 vCPUs (AMD EPYC).", "single points of a molecule in VASP, in r²SCAN+rVV10 (57 atoms): 564 s on 32 vCPUs (AMD EPYC).", "search over packings with the learned potential PET-MAD-S and D3, 6 runs (54 to 150 atoms): 381 to 2,056 s each on 32 vCPUs (AMD EPYC, Intel Xeon).", "rev-vdW-DF2 relaxation in VASP, with the learned potential PET-MAD-S choosing the steps, 5 runs (93 to 150 atoms): 1,433 to 10,531 s each on 32 vCPUs (AMD EPYC, Intel Xeon).", "rev-vdW-DF2 relaxation in VASP, with the learned potential PET-MAD-S choosing the steps, 3 runs (36 atoms): 1,313 to 1,502 s each on 16 vCPUs (AMD EPYC, Intel Xeon).", "single points in VASP, in rev-vdW-DF2, optB88-vdW, BEEF-vdW, 2 runs (93 to 150 atoms): 625 to 1,204 s each on 32 vCPUs (AMD EPYC).", "single points in VASP, in r²SCAN+rVV10, 3 runs (36 to 150 atoms): 782 to 1,501 s each on 32 vCPUs (AMD EPYC).", "single points in VASP, in rev-vdW-DF2, with spin, 2 runs (93 to 150 atoms): 855 to 1,337 s each on 32 vCPUs (AMD EPYC).", "single points in VASP, in rev-vdW-DF2, optB88-vdW, BEEF-vdW (36 atoms): 711 s on 16 vCPUs (AMD EPYC).", "search over packings with the learned potential PET-MAD-S and D3, 6 runs (45 to 93 atoms): 152 to 717 s each on 16 vCPUs (AMD EPYC, Intel Xeon)."]}